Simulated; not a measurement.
{"material": "I4₁/a HfGeO₄(001) on I4/mmm Ba₂ZrS₄(001)", "family": "junctions of semiconductors and insulators", "design": {"substrate": "Ba2ZrS4", "film": "HfGeO4", "fit": 1}, "method": "One abrupt interface between two stoichiometric slabs in vacuum, at 0 K, with the film strained to the substrate. Indices are on the axes of each space group's standard setting. Each crystal was relaxed beforehand in r²SCAN+rVV10 in VASP. The learned potential PET-MAD ranked its faces and endings, and with D3 chose the arrangement, and but for magnetic metals and some other magnets set the film's thinning and inner displacements and each slab's far face, which DFT holds as they are. r²SCAN+rVV10 in our DFT code (PAW, 480 eV, dipole correction) relaxed up to 6 Å on each side of the interface, and the same atoms of each slab alone, for up to three pairs of endings. The values are those of the pair with the highest work of separation less the cost of its two cuts, which is the potential's less what the bare slabs gain in DFT. Band edges are those of the unstrained bulk crystals in HSE06, plus any spin–orbit shift from r²SCAN in VASP, lined up by the atoms' potentials in each slab's middle, and followed to the interface along any field there.", "check_against_measurements": {"summary": "The valence offsets were compared with published measurements on 103 pairs, whatever face was measured, and the conduction offsets on 40, many of them derived from measured gaps. They were 0.91 and 0.93 eV off (root mean square). Half of the valence offsets were within 0.38 eV, but 19 missed by over 1 eV, and the worst by 3.9 eV. Sorted afterwards, those with a face that is said to be made neutral by a partly filled plane, or with a warning of a field, did no better than predicting no change, and those with a gap of over 6 eV were about 1.2 eV off. The work and the dipole are unchecked. About a fifth of the library was added after this comparison: most of its magnets, ordered alloys and semimetals, every crystal of over 24 atoms, and those with Pr, Nd or a noble gas.", "properties": {"valence offset": {"bar": "missed, with a mean error in a change of 0.92 eV, against a bar of 0.35 and 1.76 for predicting no change", "least_change_taken_as_resolved": "0.95 eV"}, "conduction offset": {"bar": "missed, with a mean error in a change of 0.70 eV, against a bar of 0.35 and 1.42 for predicting no change", "least_change_taken_as_resolved": "0.95 eV"}}}, "known_limit": "Our DFT code often warns that a k-mesh, which is shifted off Γ, lacks the crystal's symmetry. For 107 bulk crystals with that warning, the HSE06 gaps were within 0.1 eV of VASP's. Its effect on the slabs is untested.", "warnings": ["Nothing tests how far the two crystals would react in time, or whether this interface could be grown. Other faces, endings or oxygen contents can give very different values."], "substrate": {"formula": "Ba2ZrS4", "space_group": "I4/mmm", "lattice_lengths_A": [4.958, 4.958, 15.764], "face": "(001)", "cells_in_the_ending": 1, "outer_planes_before_relaxing": "S, Ba at 0.3 Å, ZrS₂ at 2.6 Å", "on_the_relaxed_bare_face": "each element's outermost atom lies at a depth of 0.0 Å for S, 0.4 Å for Ba and 2.5 Å for Zr", "hse06_gap_eV": 1.36, "r2scan_rvv10_gap_without_spin_orbit_coupling_eV": 0.9, "spin_orbit_coupling_included": true, "bare_ionisation_energy_eV": 4.93, "bare_electron_affinity_eV": 3.57}, "film": {"formula": "HfGeO4", "space_group": "I4_1/a", "lattice_lengths_A": [4.846, 4.846, 10.453], "face": "(001)", "cells_in_the_ending": 1, "outer_planes_before_relaxing": "O₂, HfGe at 0.9 Å, O₂ at 1.7 Å, O₂ at 2.6 Å", "on_the_relaxed_bare_face": "each element's outermost atom lies at a depth of 0.0 Å for O, 0.7 Å for Ge and 0.9 Å for Hf", "note": "The lattice lengths are the unstrained crystal's, and the bare levels the strained film's.", "hse06_gap_eV": 6.24, "r2scan_rvv10_gap_without_spin_orbit_coupling_eV": 5.04, "spin_orbit_coupling_included": true, "bare_ionisation_energy_eV": 8.9, "bare_electron_affinity_eV": 2.65}, "fit": "1 cell of HfGeO₄(001) on 1 of Ba₂ZrS₄(001), with [010] along [010], in 24.6 Å² and 63 atoms; the film is strained by +2.3% and +2.3% in the plane and −1.8% along its normal", "values": {"valence_offset_eV": -2.43, "conduction_offset_eV": 2.45, "work_of_separation_J_per_m2": 0.91, "shortest_distance_across_A": 2.71, "interface_dipole_eV": 1.53, "alignment": "straddling (type I), with the lower conduction edge in Ba₂ZrS₄ and the higher valence edge in Ba₂ZrS₄"}, "standard_errors": {}, "definitions": {"valence_offset_eV": "The film's valence edge less the substrate's.", "conduction_offset_eV": "The film's conduction edge less the substrate's.", "work_of_separation_J_per_m2": "The energy to part the interface into two relaxed slabs, with the film still strained.", "shortest_distance_across_A": "The shortest distance between an atom of the substrate and one of the film.", "interface_dipole_eV": "How far joining raises the film's levels against the substrate's, from where a common vacuum level puts them."}, "search": ["the learned potential PET-MAD, with D3's dispersion, relaxed 32 placings, and has a work of separation of 0.93 J/m² for this one", "Ba₂ZrS₄ ends, before relaxing and in one cell of its face, in S, Ba at 0.3 Å, ZrS₂ at 2.6 Å", "HfGeO₄ ends, before relaxing and in one cell of its face, in O₂, HfGe at 0.9 Å, O₂ at 1.7 Å, O₂ at 2.6 Å"], "other_endings": [], "bonding": "shortest distance across 2.71 Å (Hf–S, the film's atom first); contacts within 1.17 times their covalent radii and 0.7 Å of both atoms' shortest: Hf–S 4.1 per nm² at 2.71 Å, O–Ba 8.1 per nm² at 2.76–2.77 Å, Ge–Ba 4.1 per nm² at 3.28 Å", "structure": {"cell_A": [[4.958, 0.0, 0.0], [0.0, 4.958, 0.0], [0.0, 0.0, 53.76]], "symbols": "S Ba Zr S S Ba S S Ba Zr S S Ba S S Ba Zr S S Ba S O O Hf Ge O O O O Hf Ge O O O O Hf Ge O O O O Hf Ge O O O O Hf Ge O O O O Hf Ge O O O O Hf Ge O O", "substrate_atoms": 21, "positions_from_the_learned_potential_A": [[4.95, 4.95, 6.92], [2.49, 2.48, 7.35], [0.0, 4.96, 9.45], [2.48, 4.96, 9.49], [0.01, 2.48, 9.49], [2.48, 2.48, 11.72], [0.0, 0.0, 12.07], [2.48, 2.48, 14.79], [0.0, 0.0, 15.13], [2.48, 2.48, 17.37], [4.96, 2.48, 17.37], [2.48, 4.96, 17.37], [4.96, 4.96, 19.61], [2.48, 2.48, 19.95], [4.96, 4.96, 22.67], [2.48, 2.48, 23.02], [0.0, 4.95, 25.27], [2.48, 4.96, 25.19], [0.01, 2.47, 25.21], [2.49, 2.47, 27.41], [4.95, 0.01, 27.8], [3.75, 1.0, 46.84], [1.33, 3.83, 46.84], [2.54, 2.41, 45.9], [0.06, 4.89, 46.16], [0.96, 1.22, 45.24], [4.12, 3.61, 45.24], [1.7, 3.54, 44.21], [3.39, 1.29, 44.21], [0.06, 2.41, 43.43], [2.54, 4.89, 43.42], [3.89, 4.06, 42.59], [1.19, 0.77, 42.59], [1.19, 3.23, 41.69], [3.88, 1.6, 41.69], [0.06, 4.89, 40.84], [2.54, 2.42, 40.84], [3.36, 3.76, 40.0], [1.73, 1.07, 39.99], [4.21, 1.07, 39.12], [0.88, 3.76, 39.12], [2.54, 4.89, 38.28], [0.06, 2.42, 38.28], [1.4, 1.6, 37.43], [3.68, 3.23, 37.43], [3.67, 0.75, 36.56], [1.4, 4.08, 36.56], [2.54, 2.42, 35.71], [0.06, 4.9, 35.71], [0.89, 1.27, 34.86], [4.19, 3.56, 34.86], [1.7, 3.56, 33.97], [3.39, 1.28, 33.97], [0.06, 2.42, 33.15], [2.54, 4.9, 33.14], [3.83, 4.01, 32.29], [1.25, 0.83, 32.28], [1.15, 3.34, 31.37], [3.93, 1.49, 31.37], [0.05, 4.9, 30.52], [2.54, 2.41, 30.69], [3.45, 3.58, 29.74], [1.63, 1.24, 29.73]], "relaxed_positions_A": [[4.95, 4.95, 6.92], [2.49, 2.48, 7.35], [0.0, 4.96, 9.45], [2.48, 4.96, 9.49], [0.01, 2.48, 9.49], [2.48, 2.48, 11.72], [0.0, 0.0, 12.07], [2.48, 2.48, 14.79], [0.0, 0.0, 15.13], [2.48, 2.48, 17.37], [4.96, 2.48, 17.37], [2.48, 4.96, 17.37], [4.96, 4.96, 19.61], [2.48, 2.48, 19.95], [4.96, 4.96, 22.67], [2.48, 2.48, 23.02], [0.0, 4.95, 25.24], [2.48, 4.95, 25.21], [0.0, 2.48, 25.23], [2.49, 2.47, 27.44], [4.96, 0.0, 27.82], [3.75, 1.01, 46.87], [1.32, 3.84, 46.87], [2.53, 2.42, 45.93], [0.05, 4.9, 46.19], [0.95, 1.23, 45.27], [4.12, 3.61, 45.27], [1.69, 3.54, 44.24], [3.38, 1.3, 44.24], [0.05, 2.42, 43.46], [2.53, 4.9, 43.45], [3.88, 4.07, 42.62], [1.18, 0.77, 42.62], [1.19, 3.23, 41.72], [3.88, 1.61, 41.72], [0.05, 4.9, 40.87], [2.53, 2.42, 40.87], [3.35, 3.77, 40.02], [1.72, 1.08, 40.02], [4.2, 1.08, 39.15], [0.87, 3.77, 39.15], [2.53, 4.9, 38.3], [0.06, 2.42, 38.3], [1.39, 1.61, 37.45], [3.67, 3.23, 37.45], [3.67, 0.75, 36.58], [1.4, 4.09, 36.58], [2.53, 2.42, 35.73], [0.05, 4.9, 35.74], [0.89, 1.28, 34.9], [4.18, 3.57, 34.9], [1.69, 3.57, 34.0], [3.38, 1.28, 34.0], [0.05, 2.43, 33.16], [2.53, 4.91, 33.17], [3.82, 4.01, 32.32], [1.24, 0.84, 32.32], [1.15, 3.35, 31.4], [3.92, 1.49, 31.41], [0.05, 4.9, 30.52], [2.53, 2.42, 30.72], [3.44, 3.59, 29.77], [1.62, 1.25, 29.77]], "largest_force_eV_per_A": 0.065}, "notes_on_the_results": {"warnings": ["In the slab of HfGeO₄, the elements' potentials have shifted from the bulk's by amounts that differ by 0.32 eV, and their mean places its edges."]}, "run_times": ["structure search with the learned potential PET-MAD and D3 (63 atoms): 244 s on 16 vCPUs (AMD EPYC).", "r²SCAN+rVV10 potentials and edges of a bulk crystal in our DFT code, 2 runs (7 to 12 atoms): 6 to 7 s each on 16 vCPUs (AMD EPYC).", "HSE06 band edges of a bulk crystal in our DFT code, 2 runs (7 to 12 atoms): 10 to 11 s each on 16 vCPUs (AMD EPYC).", "r²SCAN+rVV10 relaxation of a slab in our DFT code, 3 runs (21 to 63 atoms): 34 to 174 s each on 16 vCPUs (AMD EPYC, Intel Xeon).", "r²SCAN+rVV10 single point of a slab in our DFT code, 3 runs (21 to 63 atoms): 6 to 36 s each on 16 vCPUs (AMD EPYC)."]}